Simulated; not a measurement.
{"formula": "Ag3GeP7", "space_group": "P2_1/m", "property": "effective masses", "method": {"name": "r²SCAN without spin–orbit coupling or phonons, as the bare bands' conductivity masses, averaged over each edge's carriers at 300 K", "program": "The DFT code and BoltzTraP2 26.3.1"}, "notes": ["A carrier's mass is the harmonic mean over directions.", "The distance to the next band is the least at one k-point, among the states within 0.1 eV of the edge.", "Coordinates of k are in the reciprocal axes of the conventional cell."], "caution": "Some of these results are doubtful; see the notes after them.", "values": {"electron_mass_mₑ": 0.41, "electron_masses_by_direction_mₑ": {"at 16° from the normal to the ab plane": 0.32, "along b": 0.38, "at 16° from a": 0.66}, "electron_density_of_states_mass_mₑ": 0.66, "effective_density_of_conduction_states_at_300_K_per_cm3": 1.3e+19, "conduction_bottom_at": "near k = (0.24, 0.01, 0.4)", "distance_to_the_next_conduction_band_eV": 0.34, "hole_mass_mₑ": 0.61, "hole_masses_by_direction_mₑ": {"along b": 0.37, "at 2° from [10−1]": 0.74, "along [101]": 1.2}, "hole_density_of_states_mass_mₑ": 1.0, "effective_density_of_valence_states_at_300_K_per_cm3": 2.7e+19, "valence_top_at": "near k = (0.59, 0, −0.39)", "distance_to_the_next_valence_band_eV": 0.08}, "structure": {"cell": {"a": 6.26, "b": 11.015, "c": 6.412, "beta": 107.21}, "sites": [["Ag", "2e", 0.0788, 0.25, 0.3205], ["Ag", "4f", 0.3053, 0.6101, 0.6877], ["Ge", "2e", 0.6939, 0.25, 0.9498], ["P", "2e", 0.2939, 0.25, 0.7308], ["P", "4f", 0.1701, 0.0814, 0.8396], ["P", "4f", 0.1969, 0.5993, 0.279], ["P", "4f", 0.2811, 0.0834, 0.1962]], "relaxed_in": "r²SCAN", "starting_structure": "a guess, made by putting other elements into another crystal's structure, and relaxing or resizing it with learned potentials"}, "ground_state": {"method": "r²SCAN", "program": "dft", "energy_above_hull_meV_per_atom": 0, "magnetic_order": "none"}, "notes_on_the_results": {"notes": ["The gap of these bands, 0.38 eV, is well under HSE06's with spin–orbit coupling, 0.77, so their edges may be other states than the real ones, or have other shapes.", "The remaining notes are on the crystal's structure and ground state.", "In r²SCAN, a gap as narrow as this crystal's is often half the real one, or less."], "on_the_method": {"known_error": "These bands' gap is far from HSE06's, which our tests don't cover, and a light band's mass can then be off by a factor of two or more."}}, "run_times": {"this_property": ["r²SCAN single point with band energies, 6 runs (22 atoms, 48 k-points): from 13 s (bands at 44 k-points) to 44 s (bands at 320 k-points) on 16 vCPUs (AMD EPYC), summing to 3.3 min.", "r²SCAN single point with band energies (22 atoms, 48 k-points, bands at 2 k-points): 21 s on 4 vCPUs (AMD EPYC).", "BoltzTraP2, band interpolation and Boltzmann transport (22 atoms, 5 bands, 769 irreducible k-points): 19 s on 4 vCPUs (Intel Xeon).", "Together these used 55 vCPU-minutes."]}}